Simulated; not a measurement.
{"material": "amorphous Si₆₉Sr₃₁ oxynitride with 31% N", "family": "silicate, aluminate and oxynitride glasses", "design": {"Al": 0, "Mg": 0, "Sr": 31, "La": 0, "Y": 0, "Sc": 0, "Ta": 0, "Ti": 0, "nitrogen": 31}, "nominal_atomic_percent": {"Si": 28.01, "Sr": 12.59, "O": 40.99, "N": 18.41}, "method": "One small cell of this glass, which a learned potential quenched from the melt. r²SCAN in the DFT code relaxed the atoms without spin, in a cell whose volume the potential had set, and HSE06 was run on the result. A gap lies between a cell's highest filled and lowest empty levels at Γ, so tail and defect states count. The formation energy is from the elements' crystals and O₂ and N₂ molecules, with no correction. The quench is many orders of magnitude faster than any real melt's, and the glass has no hydrogen or pores, so a deposited film may be denser or lighter. This composition may crystallise, unmix or lose nitrogen when it is really melted.", "check_against_measurements": "None of these values has been checked against measurements.", "atoms_in_the_cell": {"N": 16, "O": 34, "Si": 24, "Sr": 10}, "shows_crystalline_order": false, "formation_energy_ev_per_atom": -2.403, "r2scan_gap_ev": 3.736, "hse06_gap_ev": 4.652, "relaxation": {"converged": true, "steps": 7, "energy_change_ev": -0.146, "largest_force_left_ev_per_angstrom": 0.031}, "structure_from_the_learned_potential": {"cubic_cell_side_angstrom": 10.589, "positions_angstrom": {"N": [[10.4, 10.422, 10.334], [2.715, 1.339, 1.4], [4.482, 2.729, 9.948], [2.323, 3.983, 1.607], [3.474, 9.32, 2.214], [8.885, 10.586, 2.236], [0.836, 2.524, 10.218], [8.559, 3.247, 6.645], [6.776, 7.005, 8.812], [4.966, 0.205, 0.169], [0.063, 2.452, 2.424], [0.773, 10.296, 2.535], [2.538, 6.77, 1.187], [6.709, 6.258, 1.184], [6.351, 9.045, 1.812], [7.575, 7.315, 3.639]], "O": [[4.557, 5.852, 10.0], [9.548, 1.525, 8.467], [10.065, 8.206, 1.146], [0.639, 5.315, 10.439], [4.729, 2.337, 4.011], [3.126, 5.794, 6.752], [8.564, 4.121, 1.671], [2.59, 3.219, 5.131], [8.72, 8.952, 8.27], [2.23, 7.218, 3.791], [4.397, 8.28, 10.559], [3.867, 1.266, 6.391], [6.096, 3.662, 2.285], [0.977, 4.163, 8.04], [9.306, 4.203, 4.231], [7.076, 8.006, 6.307], [6.358, 9.774, 8.089], [7.153, 9.888, 4.346], [7.44, 2.349, 4.35], [10.122, 0.925, 4.734], [0.217, 5.289, 2.429], [2.697, 0.633, 4.093], [9.352, 8.783, 5.216], [0.858, 7.232, 6.958], [9.271, 4.022, 9.273], [6.641, 4.428, 10.284], [4.783, 7.067, 2.871], [1.466, 0.56, 8.232], [2.474, 7.213, 9.031], [3.161, 8.534, 6.836], [6.405, 1.016, 2.459], [7.219, 2.341, 8.968], [5.501, 4.053, 7.89], [6.693, 4.704, 4.995]], "Si": [[7.948, 3.743, 5.183], [7.235, 8.401, 7.95], [3.441, 6.991, 10.324], [10.218, 9.807, 1.265], [6.421, 7.414, 2.457], [1.468, 2.582, 1.272], [2.447, 0.066, 2.551], [4.815, 9.432, 1.08], [5.876, 3.298, 9.224], [9.835, 3.95, 2.695], [7.074, 4.599, 1.341], [3.44, 1.838, 4.965], [0.32, 3.996, 9.479], [1.49, 5.36, 1.28], [0.37, 1.042, 9.331], [6.191, 2.353, 3.317], [4.065, 1.533, 0.37], [3.21, 7.648, 2.61], [8.642, 2.918, 8.243], [6.184, 6.183, 10.098], [10.194, 0.887, 3.148], [7.264, 10.219, 2.724], [7.817, 8.393, 4.879], [2.448, 7.166, 7.306]], "Sr": [[7.712, 0.084, 9.984], [3.878, 4.686, 3.519], [10.475, 7.769, 9.329], [8.301, 0.578, 6.234], [10.318, 7.524, 3.361], [0.749, 4.891, 5.851], [3.159, 3.282, 7.747], [5.599, 6.016, 6.629], [4.03, 10.245, 8.226], [1.119, 9.788, 5.949]]}}, "structure_relaxed_by_dft": {"cubic_cell_side_angstrom": 10.589, "positions_angstrom": {"N": [[10.402, 10.427, 10.334], [2.705, 1.328, 1.349], [4.481, 2.692, 9.902], [2.34, 3.984, 1.56], [3.463, 9.316, 2.219], [8.901, 10.566, 2.255], [0.832, 2.53, 10.193], [8.52, 3.265, 6.64], [6.755, 7.044, 8.851], [4.988, 0.169, 0.163], [0.082, 2.445, 2.421], [0.774, 10.288, 2.526], [2.514, 6.761, 1.216], [6.669, 6.248, 1.22], [6.356, 9.026, 1.848], [7.561, 7.302, 3.684]], "O": [[4.537, 5.834, 10.027], [9.537, 1.522, 8.444], [10.013, 8.215, 1.148], [0.633, 5.32, 10.42], [4.758, 2.344, 3.995], [3.134, 5.794, 6.787], [8.558, 4.107, 1.68], [2.624, 3.274, 5.06], [8.734, 8.954, 8.288], [2.18, 7.246, 3.813], [4.452, 8.223, 0.037], [3.844, 1.31, 6.355], [6.094, 3.623, 2.251], [0.98, 4.176, 8.024], [9.309, 4.221, 4.232], [7.076, 8.031, 6.343], [6.372, 9.793, 8.128], [7.171, 9.888, 4.368], [7.476, 2.358, 4.316], [10.143, 0.912, 4.737], [0.214, 5.27, 2.409], [2.694, 0.684, 4.048], [9.36, 8.737, 5.224], [0.876, 7.232, 6.997], [9.277, 4.03, 9.243], [6.638, 4.449, 10.289], [4.748, 7.072, 2.903], [1.453, 0.553, 8.22], [2.493, 7.228, 9.061], [3.174, 8.523, 6.862], [6.416, 0.992, 2.461], [7.218, 2.357, 8.981], [5.525, 4.075, 7.894], [6.67, 4.695, 4.971]], "Si": [[7.929, 3.75, 5.172], [7.242, 8.427, 7.982], [3.434, 6.983, 10.353], [10.219, 9.802, 1.257], [6.406, 7.398, 2.503], [1.469, 2.585, 1.238], [2.442, 0.07, 2.529], [4.824, 9.417, 1.11], [5.874, 3.308, 9.219], [9.84, 3.935, 2.701], [7.068, 4.6, 1.346], [3.436, 1.873, 4.931], [0.32, 4.005, 9.454], [1.48, 5.351, 1.257], [0.364, 1.034, 9.314], [6.215, 2.337, 3.308], [4.085, 1.502, 0.35], [3.169, 7.651, 2.637], [8.64, 2.919, 8.234], [6.152, 6.202, 10.112], [10.204, 0.875, 3.154], [7.286, 10.208, 2.745], [7.818, 8.39, 4.913], [2.461, 7.164, 7.331]], "Sr": [[7.732, 0.084, 9.984], [3.909, 4.66, 3.432], [10.462, 7.759, 9.353], [8.313, 0.572, 6.227], [10.241, 7.489, 3.342], [0.774, 4.92, 5.858], [3.186, 3.335, 7.724], [5.611, 6.043, 6.622], [4.05, 10.284, 8.164], [1.099, 9.742, 5.992]]}}, "run_times": ["a learned potential's quench at 7 K/ps in LAMMPS, 4 melts to a run, 4 runs (401 to 402 atoms): 2,771 to 4,075 s each on 4 vCPUs (AMD EPYC).", "a learned potential's quench of 6 small cells in LAMMPS (79 atoms): 258 s on 4 vCPUs (AMD EPYC).", "r²SCAN relaxation, 6 runs (76 to 84 atoms): 38 to 165 s each on 16 vCPUs (Intel Xeon).", "r²SCAN single point, 6 runs (76 to 84 atoms): 8 to 18 s each on 16 vCPUs (Intel Xeon).", "HSE06 single point, 6 runs (76 to 84 atoms): 19 to 53 s each on 16 vCPUs (Intel Xeon)."]}